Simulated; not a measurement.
{"material": "Cmc2₁ BaZnF₄(110) on C2/c Nb₂O₅(100)", "family": "junctions of semiconductors and insulators", "design": {"substrate": "Nb2O5", "film": "BaZnF4", "fit": 1}, "method": "One abrupt interface between two stoichiometric slabs in vacuum, at 0 K, with the film strained to the substrate. Indices are on the axes of each space group's standard setting. Each crystal was relaxed beforehand in r²SCAN+rVV10 in VASP. The learned potential PET-MAD ranked its faces and endings, and with D3 chose the arrangement, and but for magnetic metals and some other magnets set the film's thinning and inner displacements and each slab's far face, which DFT holds as they are. r²SCAN+rVV10 in our DFT code (PAW, 480 eV, dipole correction) relaxed up to 6 Å on each side of the interface, and the same atoms of each slab alone, for up to three pairs of endings. The values are those of the pair with the highest work of separation less the cost of its two cuts, which is the potential's less what the bare slabs gain in DFT. Band edges are those of the unstrained bulk crystals in HSE06, plus any spin–orbit shift from r²SCAN in VASP, lined up by the atoms' potentials in each slab's middle, and followed to the interface along any field there.", "check_against_measurements": {"summary": "The valence offsets were compared with published measurements on 103 pairs, whatever face was measured, and the conduction offsets on 40, many of them derived from measured gaps. They were 0.91 and 0.93 eV off (root mean square). Half of the valence offsets were within 0.38 eV, but 19 missed by over 1 eV, and the worst by 3.9 eV. Sorted afterwards, those with a face that is said to be made neutral by a partly filled plane, or with a warning of a field, did no better than predicting no change, and those with a gap of over 6 eV were about 1.2 eV off. The work and the dipole are unchecked. About a fifth of the library was added after this comparison: most of its magnets, ordered alloys and semimetals, every crystal of over 24 atoms, and those with Pr, Nd or a noble gas.", "properties": {"valence offset": {"bar": "missed, with a mean error in a change of 0.92 eV, against a bar of 0.35 and 1.76 for predicting no change", "least_change_taken_as_resolved": "0.95 eV"}, "conduction offset": {"bar": "missed, with a mean error in a change of 0.70 eV, against a bar of 0.35 and 1.42 for predicting no change", "least_change_taken_as_resolved": "0.95 eV"}}}, "known_limit": "Our DFT code often warns that a k-mesh, which is shifted off Γ, lacks the crystal's symmetry. For 107 bulk crystals with that warning, the HSE06 gaps were within 0.1 eV of VASP's. Its effect on the slabs is untested.", "warnings": ["Nothing tests how far the two crystals would react in time, or whether this interface could be grown. Other faces, endings or oxygen contents can give very different values."], "caution": "Some of these results are doubtful; see the notes after them.", "substrate": {"formula": "Nb2O5", "space_group": "C2/c", "lattice_lengths_A": [12.77, 4.868, 5.545], "face": "(100)", "cells_in_the_ending": 1, "outer_planes_before_relaxing": "O₂, Nb₂ at 0.8 Å, O₂ at 1.2 Å, O₂ at 2.5 Å", "on_the_relaxed_bare_face": "each element's outermost atom lies at a depth of 0.0 Å for O and 0.9 Å for Nb", "hse06_gap_eV": 4.11, "r2scan_rvv10_gap_without_spin_orbit_coupling_eV": 3.09, "spin_orbit_coupling_included": true, "bare_ionisation_energy_eV": 8.81, "bare_electron_affinity_eV": 4.7}, "film": {"formula": "BaZnF4", "space_group": "Cmc2_1", "lattice_lengths_A": [4.213, 14.326, 5.765], "face": "(110)", "cells_in_the_ending": 1, "outer_planes_before_relaxing": "F, Zn at 0.5 Å, F₂ at 0.9 Å, BaF at 1.7 Å (the cut goes through a plane of ZnF₂, and leaves it partly filled, with F)", "on_the_relaxed_bare_face": "each element's outermost atom lies at a depth of 0.0 Å for F, 0.7 Å for Zn and 1.6 Å for Ba", "note": "The lattice lengths are the unstrained crystal's, and the bare levels the strained film's.", "hse06_gap_eV": 7.17, "r2scan_rvv10_gap_without_spin_orbit_coupling_eV": 5.39, "spin_orbit_coupling_included": true, "bare_ionisation_energy_eV": 8.96, "bare_electron_affinity_eV": 1.79}, "fit": "2 cells of BaZnF₄(110) on 3 of Nb₂O₅(100), with [001] along [001], in 81.0 Å² and 246 atoms; the film is strained by −2.2% and −3.8% in the plane and +2.9% along its normal", "values": {"valence_offset_eV": -1.01, "conduction_offset_eV": 2.05, "work_of_separation_J_per_m2": 1.03, "shortest_distance_across_A": 1.97, "interface_dipole_eV": -0.86, "alignment": "straddling (type I), with the lower conduction edge in Nb₂O₅ and the higher valence edge in Nb₂O₅"}, "standard_errors": {}, "definitions": {"valence_offset_eV": "The film's valence edge less the substrate's.", "conduction_offset_eV": "The film's conduction edge less the substrate's.", "work_of_separation_J_per_m2": "The energy to part the interface into two relaxed slabs, with the film still strained.", "shortest_distance_across_A": "The shortest distance between an atom of the substrate and one of the film.", "interface_dipole_eV": "How far joining raises the film's levels against the substrate's, from where a common vacuum level puts them."}, "search": ["the learned potential PET-MAD, with D3's dispersion, relaxed 32 placings of 2 pairs of endings, and has a work of separation of 0.96 J/m² for this one", "Nb₂O₅ ends, before relaxing and in one cell of its face, in O₂, Nb₂ at 0.8 Å, O₂ at 1.2 Å, O₂ at 2.5 Å", "BaZnF₄ ends, before relaxing and in one cell of its face, in F, Zn at 0.5 Å, F₂ at 0.9 Å, BaF at 1.7 Å (the cut goes through a plane of ZnF₂, and leaves it partly filled, with F)"], "other_endings": ["in the same DFT with BaZnF₄ ending in BaF, F₂ at 1.0 Å, ZnF at 1.5 Å, ZnF at 1.9 Å, which ranks 0.54 J/m² behind: valence offset −0.98 eV, conduction offset +2.08 eV, dipole −2.29 eV and work of separation 0.58 J/m², with a bare ionisation energy of 7.51 eV for BaZnF₄ and F–Nb nearest across (its joined cell's furthest atom, of F, moved 1.32 Å; less sure, for states deep in a bare slab's gap, a rearranged joined cell and the start of a reaction or of mixing)"], "bonding": "shortest distance across 1.97 Å (Zn–O, the film's atom first); contacts within 1.17 times their covalent radii and 0.7 Å of both atoms' shortest: Zn–O 4.9 per nm² at 1.97–2.09 Å, F–Nb 6.2 per nm² at 1.99–2.23 Å, Ba–O 1.2 per nm² at 2.77 Å", "structure": {"cell_A": [[0.0, 5.545, 0.0], [-14.604, 0.0, 0.0], [0.0, 0.0, 53.76]], "symbols": "O O Nb Nb O O O O O O Nb Nb O O O O Nb Nb O O O O O O Nb Nb O O O O Nb Nb O O O O O O Nb Nb O O O O Nb Nb O O O O O O Nb Nb O O O O Nb Nb O O O O O O Nb Nb O O O O Nb Nb O O O O O O Nb Nb O O O O Nb Nb O O O O O O Nb Nb O O O O Nb Nb O O O O O O Nb Nb O O O O Nb Nb O O O O O O Nb Nb O O F Zn F F Ba F F Ba F F Zn F F Zn F F Ba F F Ba F F Zn F F Zn F F Ba F F Ba F F Zn F F Zn F F Ba F F Ba F F Zn F F Zn F F Ba F F Ba F F Zn F F Zn F F Ba F F Ba F F Zn F F Zn F F Ba F F Ba F F Zn F F Zn F F Ba F F Ba F F Zn F F Zn F F Ba F F Ba F F Zn F F Zn F F Ba F F Ba F F Zn F", "substrate_atoms": 126, "positions_from_the_learned_potential_A": [[-9.59, 5.12, 6.97], [-5.01, 2.35, 6.97], [-8.66, 3.54, 7.77], [-5.95, 0.77, 7.77], [-7.41, 2.12, 7.76], [-7.2, 4.9, 7.75], [-5.38, 0.87, 9.56], [-9.22, 3.64, 9.56], [-7.02, 2.78, 10.9], [-7.58, 0.01, 10.9], [-6.05, 1.32, 11.3], [-8.55, 4.09, 11.3], [-5.22, 4.97, 12.11], [-9.38, 2.2, 12.11], [-6.95, 1.14, 13.2], [-7.65, 3.91, 13.2], [-6.13, 4.81, 14.01], [-8.48, 2.03, 14.01], [-5.14, 3.34, 14.4], [-9.46, 0.57, 14.4], [-7.79, 2.5, 15.74], [-6.82, 5.27, 15.74], [-9.46, 4.43, 17.07], [-5.14, 1.66, 17.07], [-8.48, 2.97, 17.46], [-6.13, 0.19, 17.46], [-7.65, 1.09, 18.27], [-6.95, 3.86, 18.27], [-9.38, 2.79, 19.37], [-5.22, 0.03, 19.38], [-8.57, 0.92, 20.21], [-6.06, 3.69, 20.18], [-7.59, 5.0, 20.56], [-7.03, 2.22, 20.58], [-5.41, 4.13, 21.93], [-9.22, 1.34, 21.97], [-7.06, 0.39, 23.44], [-7.54, 3.1, 23.56], [-6.11, 4.3, 23.68], [-8.65, 1.4, 23.78], [-5.05, 2.75, 24.47], [-9.42, 5.38, 24.57], [-4.73, 5.12, 6.97], [-0.14, 2.35, 6.97], [-3.79, 3.54, 7.77], [-1.09, 0.77, 7.77], [-2.54, 2.12, 7.76], [-2.33, 4.9, 7.75], [-0.51, 0.87, 9.56], [-4.36, 3.64, 9.56], [-2.15, 2.78, 10.9], [-2.72, 0.01, 10.9], [-1.18, 1.32, 11.3], [-3.68, 4.09, 11.3], [-0.35, 4.97, 12.11], [-4.52, 2.2, 12.11], [-2.08, 1.14, 13.2], [-2.79, 3.91, 13.2], [-1.26, 4.81, 14.01], [-3.61, 2.03, 14.01], [-0.28, 3.34, 14.4], [-4.59, 0.57, 14.4], [-2.92, 2.5, 15.74], [-1.95, 5.27, 15.74], [-4.59, 4.43, 17.07], [-0.28, 1.66, 17.07], [-3.61, 2.97, 17.46], [-1.26, 0.19, 17.46], [-2.79, 1.09, 18.27], [-2.08, 3.86, 18.27], [-4.52, 2.8, 19.38], [-0.35, 0.01, 19.35], [-3.69, 0.92, 20.2], [-1.18, 3.69, 20.19], [-2.71, 5.01, 20.57], [-2.17, 2.24, 20.56], [-0.55, 4.1, 21.95], [-4.3, 1.38, 21.97], [-2.23, 0.22, 23.56], [-2.36, 2.87, 23.83], [-1.11, 4.36, 23.76], [-3.85, 1.46, 23.81], [-14.39, 2.7, 24.57], [-4.68, 5.46, 24.45], [-14.46, 5.12, 6.97], [-9.88, 2.35, 6.97], [-13.53, 3.54, 7.77], [-10.82, 0.77, 7.77], [-12.27, 2.12, 7.76], [-12.07, 4.9, 7.75], [-10.25, 0.87, 9.56], [-14.09, 3.64, 9.56], [-11.89, 2.78, 10.9], [-12.45, 0.01, 10.9], [-10.92, 1.32, 11.3], [-13.42, 4.09, 11.3], [-10.09, 4.97, 12.11], [-14.25, 2.2, 12.11], [-11.82, 1.14, 13.2], [-12.52, 3.91, 13.2], [-11.0, 4.81, 14.01], [-13.35, 2.03, 14.01], [-10.01, 3.34, 14.4], [-14.33, 0.57, 14.4], [-12.66, 2.5, 15.74], [-11.68, 5.27, 15.74], [-14.33, 4.43, 17.07], [-10.01, 1.66, 17.07], [-13.35, 2.97, 17.46], [-11.0, 0.19, 17.46], [-12.52, 1.09, 18.27], [-11.82, 3.86, 18.27], [-14.26, 2.8, 19.36], [-10.09, 0.04, 19.37], [-13.4, 0.9, 20.1], [-10.9, 3.68, 20.19], [-12.47, 4.98, 20.57], [-11.89, 2.21, 20.57], [-10.2, 4.18, 21.87], [-14.23, 1.36, 21.78], [-11.79, 0.52, 23.38], [-12.37, 3.17, 23.16], [-11.02, 4.3, 23.63], [-13.43, 1.47, 23.44], [-9.99, 2.75, 24.41], [-14.24, 5.52, 24.31], [-8.42, 0.28, 46.79], [-10.1, 0.34, 46.05], [-4.05, 1.74, 45.92], [-4.14, 4.57, 45.85], [-6.4, 0.42, 45.14], [-7.47, 2.93, 44.64], [-9.44, 0.28, 44.12], [-10.29, 3.14, 43.89], [-5.1, 1.78, 43.26], [-5.44, 4.52, 43.21], [-6.59, 2.99, 42.81], [-7.42, 1.16, 42.47], [-8.15, 3.98, 42.2], [-9.04, 0.22, 41.96], [-10.18, 1.74, 41.66], [-10.52, 4.55, 41.58], [-5.32, 0.37, 40.91], [-6.15, 3.01, 40.63], [-8.26, 0.22, 39.98], [-9.11, 3.15, 39.72], [-3.92, 1.79, 39.07], [-4.25, 4.53, 38.96], [-5.38, 3.0, 38.6], [-6.29, 1.22, 38.34], [-6.98, 3.97, 38.11], [-7.88, 0.22, 37.86], [-8.99, 1.72, 37.48], [-9.34, 4.53, 37.39], [-4.14, 0.37, 36.73], [-4.99, 3.01, 36.47], [-7.1, 0.22, 35.82], [-7.95, 3.15, 35.56], [-10.06, 1.79, 34.91], [-10.39, 4.53, 34.8], [-4.21, 3.0, 34.44], [-5.13, 1.22, 34.18], [-5.82, 3.97, 33.95], [-6.72, 0.22, 33.7], [-7.83, 1.72, 33.32], [-8.17, 4.53, 33.23], [-10.28, 0.37, 32.58], [-3.83, 3.01, 32.31], [-5.94, 0.22, 31.66], [-6.72, 3.12, 31.35], [-8.83, 1.86, 30.63], [-9.23, 4.61, 30.54], [-10.35, 3.06, 30.47], [-4.03, 1.19, 30.11], [-4.67, 3.94, 29.89], [-5.58, 0.15, 29.47], [-6.66, 1.72, 28.97], [-7.03, 4.52, 28.9], [-9.05, 0.58, 28.23], [-9.59, 3.57, 27.44], [-4.63, 0.05, 27.71], [-5.17, 2.97, 27.2], [-8.0, 1.76, 25.87], [-6.91, 4.39, 25.78], [-8.78, 3.75, 25.66], [-11.74, 4.45, 25.49], [-1.12, 0.28, 46.79], [-2.8, 0.34, 46.05], [-11.35, 1.74, 45.92], [-11.44, 4.57, 45.85], [-13.71, 0.42, 45.14], [-0.17, 2.93, 44.64], [-2.13, 0.28, 44.12], [-2.99, 3.14, 43.89], [-12.4, 1.78, 43.26], [-12.74, 4.52, 43.21], [-13.89, 2.99, 42.81], [-0.12, 1.16, 42.47], [-0.85, 3.98, 42.2], [-1.74, 0.22, 41.96], [-2.87, 1.74, 41.66], [-3.22, 4.55, 41.58], [-12.62, 0.37, 40.91], [-13.45, 3.01, 40.63], [-0.96, 0.22, 39.98], [-1.81, 3.15, 39.72], [-11.23, 1.79, 39.07], [-11.56, 4.53, 38.96], [-12.68, 3.0, 38.6], [-13.59, 1.22, 38.34], [-14.28, 3.97, 38.11], [-0.58, 0.22, 37.86], [-1.69, 1.72, 37.48], [-2.03, 4.53, 37.39], [-11.44, 0.37, 36.73], [-12.29, 3.01, 36.47], [-14.4, 0.22, 35.82], [-0.65, 3.15, 35.56], [-2.76, 1.79, 34.91], [-3.09, 4.53, 34.8], [-11.51, 3.0, 34.44], [-12.43, 1.22, 34.18], [-13.12, 3.97, 33.95], [-14.02, 0.22, 33.7], [-0.53, 1.72, 33.32], [-0.87, 4.53, 33.23], [-2.97, 0.37, 32.58], [-11.13, 3.01, 32.31], [-13.24, 0.22, 31.66], [-14.14, 3.18, 31.37], [-1.58, 1.67, 30.72], [-1.87, 4.45, 30.66], [-3.02, 2.92, 30.31], [-11.19, 1.29, 30.17], [-11.83, 4.0, 29.66], [-12.76, 0.27, 29.46], [-13.82, 1.84, 29.28], [-14.21, 4.61, 28.87], [-1.99, 0.14, 28.33], [-2.7, 2.95, 28.29], [-11.74, 0.64, 27.73], [-12.84, 3.04, 27.22], [-0.3, 1.43, 26.95], [-1.48, 4.26, 25.9], [-1.37, 2.22, 25.61], [-3.11, 1.47, 25.94]], "relaxed_positions_A": [[-9.59, 5.12, 6.97], [-5.01, 2.35, 6.97], [-8.66, 3.54, 7.77], [-5.95, 0.77, 7.77], [-7.41, 2.12, 7.76], [-7.2, 4.9, 7.75], [-5.38, 0.87, 9.56], [-9.22, 3.64, 9.56], [-7.02, 2.78, 10.9], [-7.58, 0.01, 10.9], [-6.05, 1.32, 11.3], [-8.55, 4.09, 11.3], [-5.22, 4.97, 12.11], [-9.38, 2.2, 12.11], [-6.95, 1.14, 13.2], [-7.65, 3.91, 13.2], [-6.13, 4.81, 14.01], [-8.48, 2.03, 14.01], [-5.14, 3.34, 14.4], [-9.46, 0.57, 14.4], [-7.79, 2.5, 15.74], [-6.82, 5.27, 15.74], [-9.46, 4.43, 17.07], [-5.14, 1.66, 17.07], [-8.48, 2.97, 17.46], [-6.13, 0.19, 17.46], [-7.65, 1.09, 18.27], [-6.95, 3.86, 18.27], [-9.38, 2.79, 19.37], [-5.21, 0.03, 19.38], [-8.57, 0.93, 20.21], [-6.05, 3.69, 20.18], [-7.58, 5.01, 20.56], [-7.04, 2.23, 20.58], [-5.4, 4.13, 21.92], [-9.23, 1.34, 21.96], [-7.06, 0.39, 23.41], [-7.53, 3.09, 23.57], [-6.11, 4.32, 23.68], [-8.65, 1.41, 23.77], [-5.04, 2.76, 24.46], [-9.4, 5.38, 24.57], [-4.73, 5.12, 6.97], [-0.14, 2.35, 6.97], [-3.79, 3.54, 7.77], [-1.09, 0.77, 7.77], [-2.54, 2.12, 7.76], [-2.33, 4.9, 7.75], [-0.51, 0.87, 9.56], [-4.36, 3.64, 9.56], [-2.15, 2.78, 10.9], [-2.72, 0.01, 10.9], [-1.18, 1.32, 11.3], [-3.68, 4.09, 11.3], [-0.35, 4.97, 12.11], [-4.52, 2.2, 12.11], [-2.08, 1.14, 13.2], [-2.79, 3.91, 13.2], [-1.26, 4.81, 14.01], [-3.61, 2.03, 14.01], [-0.28, 3.34, 14.4], [-4.59, 0.57, 14.4], [-2.92, 2.5, 15.74], [-1.95, 5.27, 15.74], [-4.59, 4.43, 17.07], [-0.28, 1.66, 17.07], [-3.61, 2.97, 17.46], [-1.26, 0.19, 17.46], [-2.79, 1.09, 18.27], [-2.08, 3.86, 18.27], [-4.52, 2.8, 19.38], [-0.35, 0.01, 19.35], [-3.69, 0.93, 20.21], [-1.17, 3.7, 20.2], [-2.7, 5.01, 20.58], [-2.16, 2.24, 20.56], [-0.53, 4.09, 21.95], [-4.3, 1.39, 21.97], [-2.24, 0.19, 23.54], [-2.34, 2.84, 23.84], [-1.09, 4.37, 23.76], [-3.85, 1.47, 23.81], [-14.36, 2.7, 24.59], [-4.68, 5.46, 24.45], [-14.46, 5.12, 6.97], [-9.88, 2.35, 6.97], [-13.53, 3.54, 7.77], [-10.82, 0.77, 7.77], [-12.27, 2.12, 7.76], [-12.07, 4.9, 7.75], [-10.25, 0.87, 9.56], [-14.09, 3.64, 9.56], [-11.89, 2.78, 10.9], [-12.45, 0.01, 10.9], [-10.92, 1.32, 11.3], [-13.42, 4.09, 11.3], [-10.09, 4.97, 12.11], [-14.25, 2.2, 12.11], [-11.82, 1.14, 13.2], [-12.52, 3.91, 13.2], [-11.0, 4.81, 14.01], [-13.35, 2.03, 14.01], [-10.01, 3.34, 14.4], [-14.33, 0.57, 14.4], [-12.66, 2.5, 15.74], [-11.68, 5.27, 15.74], [-14.33, 4.43, 17.07], [-10.01, 1.66, 17.07], [-13.35, 2.97, 17.46], [-11.0, 0.19, 17.46], [-12.52, 1.09, 18.27], [-11.82, 3.86, 18.27], [-14.25, 2.81, 19.36], [-10.09, 0.04, 19.36], [-13.4, 0.91, 20.11], [-10.89, 3.7, 20.19], [-12.46, 5.0, 20.57], [-11.89, 2.22, 20.57], [-10.19, 4.18, 21.87], [-14.23, 1.37, 21.79], [-11.77, 0.54, 23.41], [-12.36, 3.18, 23.14], [-11.02, 4.31, 23.63], [-13.42, 1.49, 23.46], [-9.98, 2.76, 24.39], [-14.24, 5.52, 24.3], [-8.45, 0.29, 46.77], [-10.13, 0.35, 46.03], [-4.08, 1.75, 45.9], [-4.16, 4.58, 45.83], [-6.43, 0.43, 45.11], [-7.5, 2.94, 44.62], [-9.46, 0.29, 44.1], [-10.32, 3.15, 43.87], [-5.12, 1.79, 43.24], [-5.47, 4.53, 43.19], [-6.61, 3.0, 42.79], [-7.44, 1.17, 42.45], [-8.18, 3.99, 42.18], [-9.06, 0.23, 41.94], [-10.2, 1.75, 41.64], [-10.55, 4.55, 41.55], [-5.34, 0.37, 40.89], [-6.18, 3.02, 40.6], [-8.29, 0.23, 39.96], [-9.14, 3.15, 39.69], [-3.95, 1.8, 39.05], [-4.28, 4.54, 38.94], [-5.4, 3.0, 38.57], [-6.32, 1.23, 38.32], [-7.01, 3.98, 38.08], [-7.91, 0.22, 37.83], [-9.02, 1.73, 37.46], [-9.36, 4.54, 37.36], [-4.16, 0.38, 36.71], [-5.02, 3.02, 36.45], [-7.13, 0.23, 35.8], [-7.98, 3.15, 35.53], [-10.09, 1.8, 34.89], [-10.42, 4.54, 34.78], [-4.24, 3.0, 34.41], [-5.15, 1.23, 34.16], [-5.84, 3.98, 33.93], [-6.74, 0.22, 33.67], [-7.86, 1.73, 33.3], [-8.2, 4.54, 33.2], [-10.3, 0.38, 32.55], [-3.85, 3.02, 32.29], [-5.96, 0.23, 31.64], [-6.74, 3.12, 31.34], [-8.85, 1.87, 30.62], [-9.25, 4.61, 30.52], [-10.37, 3.07, 30.44], [-4.05, 1.2, 30.09], [-4.68, 3.94, 29.86], [-5.6, 0.16, 29.46], [-6.68, 1.73, 28.96], [-7.05, 4.53, 28.89], [-9.08, 0.57, 28.24], [-9.56, 3.59, 27.42], [-4.65, 0.06, 27.7], [-5.17, 2.98, 27.21], [-8.01, 1.76, 25.86], [-6.9, 4.41, 25.76], [-8.77, 3.75, 25.65], [-11.73, 4.43, 25.48], [-1.14, 0.29, 46.77], [-2.83, 0.35, 46.03], [-11.38, 1.75, 45.9], [-11.47, 4.58, 45.83], [-13.73, 0.43, 45.11], [-0.2, 2.94, 44.62], [-2.16, 0.29, 44.1], [-3.02, 3.15, 43.87], [-12.42, 1.79, 43.24], [-12.77, 4.53, 43.19], [-13.92, 3.0, 42.79], [-0.14, 1.17, 42.45], [-0.88, 3.99, 42.18], [-1.76, 0.23, 41.94], [-2.9, 1.75, 41.64], [-3.25, 4.55, 41.55], [-12.65, 0.37, 40.89], [-13.48, 3.02, 40.6], [-0.99, 0.23, 39.96], [-1.84, 3.15, 39.69], [-11.25, 1.8, 39.05], [-11.58, 4.54, 38.94], [-12.7, 3.0, 38.57], [-13.62, 1.23, 38.32], [-14.31, 3.98, 38.08], [-0.6, 0.22, 37.83], [-1.72, 1.73, 37.46], [-2.06, 4.54, 37.36], [-11.46, 0.38, 36.71], [-12.32, 3.02, 36.45], [-14.43, 0.23, 35.8], [-0.67, 3.15, 35.53], [-2.79, 1.8, 34.89], [-3.12, 4.54, 34.78], [-11.54, 3.0, 34.41], [-12.46, 1.23, 34.16], [-13.15, 3.98, 33.93], [-14.05, 0.22, 33.67], [-0.56, 1.73, 33.3], [-0.9, 4.54, 33.2], [-3.0, 0.38, 32.55], [-11.16, 3.02, 32.29], [-13.27, 0.23, 31.64], [-14.15, 3.19, 31.36], [-1.6, 1.68, 30.71], [-1.89, 4.46, 30.65], [-3.05, 2.94, 30.3], [-11.2, 1.29, 30.15], [-11.85, 4.01, 29.63], [-12.77, 0.28, 29.45], [-13.87, 1.84, 29.27], [-14.24, 4.62, 28.87], [-2.02, 0.16, 28.35], [-2.71, 2.96, 28.29], [-11.79, 0.67, 27.71], [-12.9, 3.07, 27.22], [-0.33, 1.41, 26.93], [-1.46, 4.26, 25.89], [-1.38, 2.21, 25.59], [-3.13, 1.46, 25.93]], "largest_force_eV_per_A": 0.022}, "notes_on_the_results": {"warnings": ["Alone, the slab of Nb₂O₅ has states deep in its gap, as a face that isn't fully reconstructed does. Its bare levels, the dipole and the work may therefore be far from a real surface's, and so may the line-up where the crystals hardly bond.", "BaZnF₄'s bare levels, and so the dipole, are those of its partly filled plane, and may be far from a real surface's. So may the line-up, where the crystals hardly bond.", "The joined cell has rearranged, moving an atom of F in BaZnF₄ by 2.6 Å, and another search could end elsewhere.", "The crystals have begun to react or mix, and the values include that. These atoms have lost at least half of their shortest bonds to their own crystal, and are bonded to the other: 1 F of BaZnF₄ (from Zn to Nb)."]}, "run_times": ["structure search with the learned potential PET-MAD and D3 (246 atoms): 951 s on 16 vCPUs (AMD EPYC).", "r²SCAN+rVV10 potentials and edges of a bulk crystal in our DFT code, 2 runs (12 to 14 atoms): 6 to 8 s each on 16 vCPUs (AMD EPYC, Intel Xeon).", "HSE06 band edges of a bulk crystal in our DFT code, 2 runs (12 to 14 atoms): 19 to 31 s each on 16 vCPUs (Intel Xeon).", "r²SCAN+rVV10 relaxation of a slab in our DFT code, 5 runs (120 to 246 atoms): 239 to 1,179 s each on 16 vCPUs (AMD EPYC, Intel Xeon).", "r²SCAN+rVV10 single point of a slab in our DFT code, 5 runs (120 to 246 atoms): 56 to 515 s each on 16 vCPUs (Intel Xeon)."]}